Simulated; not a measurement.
{"formula": "FrMgP", "space_group": "P4/nmm", "property": "effective masses", "method": {"name": "r²SCAN+rVV10 without spin–orbit coupling or phonons, as the bare bands' conductivity masses, averaged over each edge's carriers at 300 K", "program": "The DFT code and BoltzTraP2 26.3.1", "known_error": "In our tests against HSE06 with spin–orbit coupling, r²SCAN's mean masses were 8% off for the electrons of 12 semiconductors and 13% off for the holes of nine, which were mostly too light."}, "notes": ["A carrier's mass is the harmonic mean over directions.", "The distance to the next band is the least at one k-point, among the states within 0.1 eV of the edge.", "Spin–orbit coupling on its heavy atoms can change the masses markedly.", "Spin–orbit coupling splits a degenerate valence top, and can make the holes' density-of-states mass lighter.", "Values are capped at 50 mₑ. A heavier mass is only rough, and the interpolation's noise can make it far too light.", "The remaining notes are on the crystal's structure and ground state.", "Nearly all the compounds of Fr from which the hull is built are copies of like elements' compounds, so a missing competing phase is likelier than usual.", "The gap in r²SCAN+rVV10 is typically 20 to 30% too narrow, by our tests."], "values": {"electron_mass_mₑ": 0.32, "electron_masses_by_direction_mₑ": {"in the ab plane": 0.27, "along c": 0.52}, "electron_density_of_states_mass_mₑ": 0.39, "effective_density_of_conduction_states_at_300_K_per_cm3": 6.1e+18, "conduction_bottom_at": "Γ", "distance_to_the_next_conduction_band_eV": 0.0, "hole_mass_mₑ": 1.1, "hole_masses_by_direction_mₑ": {"in the ab plane": 0.76, "along c": "over 50"}, "hole_density_of_states_mass_mₑ": 4.8, "effective_density_of_valence_states_at_300_K_per_cm3": 2.7e+20, "valence_top_at": "Γ", "distance_to_the_next_valence_band_eV": 0.0}, "structure": {"origin_choice": 2, "cell": {"a": 4.496, "c": 8.902}, "sites": [["Fr", "2c", 0.25, 0.25, 0.351], ["Mg", "2a", 0.75, 0.25, 0], ["P", "2c", 0.25, 0.25, 0.846]], "relaxed_in": "r²SCAN+rVV10", "starting_structure": "a guess, made by putting other elements into another crystal's structure, with its cell estimated from like compounds, by learned potentials and a fit to DFT's volumes"}, "ground_state": {"method": "r²SCAN+rVV10", "program": "dft", "energy_above_hull_meV_per_atom": 0, "magnetic_order": "none"}, "notes_on_the_results": {"notes": ["Holes, whose edge lies at Γ: 0.76 mₑ in the ab plane and 68 along c, with a harmonic mean of 1.14. Their density-of-states mass, with all bands and valleys, is 4.83 mₑ. Two bands meet at the edge, to within 5 meV."]}, "run_times": {"this_property": ["r²SCAN+rVV10 single point with band energies, 2 runs (6 atoms, 75 k-points): 15 s (bands at 40 k-points) and 23 s (bands at 1 k-point) on 4 vCPUs (Intel Xeon).", "r²SCAN+rVV10 single point with band energies, 5 runs (6 atoms, 75 k-points): from 9 s (bands at 169 k-points) to 19 s (bands at 248 k-points) on 16 vCPUs (Intel Xeon), summing to 79 s.", "BoltzTraP2, band interpolation and Boltzmann transport (6 atoms, 6 bands, 677 irreducible k-points): 21 s on 4 vCPUs (AMD EPYC).", "Together these used 25 vCPU-minutes."]}}